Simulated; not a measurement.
{"property": "how strain changes a point defect's energies", "host": "zinc-blende GaAs", "formula": "GaAs", "defect": "O on a site of As paired with a vacancy of Ga", "symbol": "O_As–v_Ga", "method": "Plane-wave PAW DFT, in a supercell of 256 sites with one k-point away from Γ, Gaussian smearing of 0.01 eV and no symmetry, at 0 K and without vibrations, dispersion or spin–orbit coupling. Each charge starts from its own lowest site, structure and spin, which a search of many sites, rebonded shapes and random moves had found in r²SCAN and HSE06, without strain and with an older build. HSE06 relaxed the atoms to 0.005 eV/Å without strain, and to 0.01 at each strain of the series. DD-r²SCAN and r²SCAN each moved the atoms again, without strain. Each method has its own lattice and elastic constants, and its cutoff's middle is 510 eV in HSE06, 570 eV in DD-r²SCAN and 570 eV in r²SCAN. DD-r²SCAN is a dielectric-dependent global hybrid on r²SCAN, whose 8.6% of exact exchange is the inverse of r²SCAN's optical permittivity. G₀W₀ gives only the slope of the host's gap, on r²SCAN's orbitals and lattice and among 6×6×6 k-points, and warned that its gap or screening isn't converged. Each relaxed cell was searched for lower electronic states, with an open shell's net spin held. A strained one starts from the unstrained structure and magnetic order, so another form may come lower under strain. Dipoles come from the stress less the perfect supercell's, averaged over the defect's own symmetry. Charged formation energies have Kumagai and Oba's correction, with r²SCAN's static permittivity and its slope in the strain. Their dipoles take the band edge's own slope, in place of the program's estimated offset.", "known_error": "Against measurements, and as a share of their mean size, HSE06 missed the volumes of 12 dopants in Si, Ge, GaAs and diamond by 20% on average, the pressure shifts of 16 levels in Si, Ge, GaAs and InP by 19%, and the traceless dipoles of 6 defects in Si and diamond by 26%, with every clear sign right. Most of those levels' shifts are largely the band's own. No other host was checked, and so no oxide or nitride.", "definitions": "Strain and stress are positive in tension. The conventional cell's a lies along x and its b in the plane of x and y, and tensors are listed as xx, yy, zz, yz, xz and xy. The elastic dipole is minus the formation energy's slope in the strain, with the atoms' chemical potentials fixed. The relaxation volume is that energy's slope in the pressure, where 1 Å³ is 6.24 meV/GPa. It's the crystal's change of volume at a fixed number of sites. An atom's listed neighbours are only its nearest, and may leave out bonds that are over about a tenth longer. So these volumes and the series leave out the new site that a vacancy's atom may take elsewhere, which its formation volume and enthalpy would include. A charged defect's values depend on where its electrons go, and have the Fermi level tied to the valence band's top unless they name the conduction band. Where a strain splits either edge, dipoles and slopes take its mean, while the series takes the highest valence state and the lowest conduction one. Under biaxial strain the crystal is a film on the named plane with a free face, and under uniaxial stress a bar along the named direction with free sides, both by linear elasticity. Slopes are for the printed orientation under each equivalent plane or direction. The series takes at each sign the one that lowers the energy most, as if the defect could turn. Each charge is oriented and turned by itself, so the difference of two charges' printed slopes needn't be a level's.", "notes": [], "host_crystal": {"space_group": "F-43m", "a_b_c_Å": {"HSE06": [5.683, 5.683, 5.683], "DD-r²SCAN": [5.658, 5.658, 5.658], "r²SCAN": [5.668, 5.668, 5.668]}, "volume_per_atom_Å3": {"HSE06": 22.95, "DD-r²SCAN": 22.64, "r²SCAN": 22.76}, "bulk_modulus_GPa": {"HSE06": 72, "DD-r²SCAN": 75, "r²SCAN": 72}, "elastic_constants_in_HSE06_GPa": {"C11": 117, "C12": 50, "C44": 60}, "band_gap_eV": {"HSE06": 1.29, "DD-r²SCAN": 1.4, "r²SCAN": 0.96}, "gap_under_pressure_meV_per_GPa": {"HSE06": 118.0, "DD-r²SCAN": 113.3, "r²SCAN": 110.7, "G₀W₀": 123.9}, "dipole_to_add_per_unit_charge_for_the_conduction_band_in_HSE06_eV": [8.5, 8.5, 8.5, 0.0, 0.0, 0.0]}, "states": [{"charge": 0, "net_spin_μB": 2, "structure_in_HSE06": {"point_group_within_0.04_Å": "3m", "in_words": "One O has 3 Ga at 1.99 Å, and lies 0.60 Å from a site of As, which in the perfect crystal has 4 neighbours at a mean 2.46 Å. A site of Ga, which in the perfect crystal has 4 neighbours at a mean 2.46 Å, is empty, with 3 As at 2.28 to 2.29 Å and 1 O at 3.07 Å from its middle. The host's other largest moves are Ga by 0.35 Å, Ga by 0.35 Å and Ga by 0.35 Å. The largest moments, in μB, are 0.38 on As, 0.38 on As and 0.37 on As.", "nearest_atoms_Å": ["O 0.89 0.89 -0.89", "Ga 1.84 -0.58 -1.84", "Ga -0.58 1.84 -1.84", "Ga 1.84 1.84 0.58", "As -2.23 -2.23 -0.37", "As 0.38 -2.24 2.24", "As -2.24 0.38 2.24"]}, "Bader_charges_and_volumes_in_HSE06": "O -1.30 e and 18.3 Å³; the perfect host's As -0.81 e and 29.4 Å³; the perfect host's Ga +0.81 e and 16.5 Å³", "elastic_dipole_eV": {"HSE06": [-12.8, -12.8, -12.8, -5.6, -5.6, 5.6], "DD-r²SCAN": [-13.1, -13.1, -13.1, -5.5, -5.5, 5.5], "r²SCAN": [-13.1, -13.1, -13.1, -5.4, -5.4, 5.4]}, "relaxation_volume_Å3": {"HSE06": -28.5, "DD-r²SCAN": -28.0, "r²SCAN": -29.0}, "slopes_of_the_formation_energy": {"meV_per_%_of_biaxial_strain": {"(0 0 1), (0 1 0), (1 0 0)": {"HSE06": 147, "DD-r²SCAN": 150, "r²SCAN": 150}}, "meV_per_%_of_strain_under_uniaxial_stress": {"[1 1 0], [1 0 -1], [0 1 -1]": {"HSE06": 15, "DD-r²SCAN": 17, "r²SCAN": 19}, "[1 -1 0], [0 1 1], [1 0 1]": {"HSE06": 129, "DD-r²SCAN": 130, "r²SCAN": 129}}}}, {"charge": -1, "net_spin_μB": 1, "structure_in_HSE06": {"point_group_within_0.04_Å": "m", "in_words": "One O has 3 Ga at 1.99 to 2.00 Å, and lies 0.60 Å from a site of As, which in the perfect crystal has 4 neighbours at a mean 2.46 Å. A site of Ga, which in the perfect crystal has 4 neighbours at a mean 2.46 Å, is empty, with 2 As at 2.16 Å, 1 As at 2.43 Å and 1 O at 3.06 Å from its middle. The host's other largest moves are Ga by 0.35 Å, Ga by 0.35 Å, Ga by 0.33 Å and As by 0.31 Å. The largest moments, in μB, are 0.50 on As.", "nearest_atoms_Å": ["O -0.89 0.89 0.88", "Ga -1.83 1.83 -0.60", "Ga -1.84 -0.59 1.81", "Ga 0.59 1.84 1.81", "As -0.33 -2.18 -2.10", "As 2.18 0.33 -2.10", "As 2.32 -2.32 0.47"]}, "Bader_charges_and_volumes_in_HSE06": "O -1.30 e and 18.1 Å³", "elastic_dipole_eV": {"HSE06": [-12.7, -12.7, -14.9, 5.1, -5.1, -2.4], "DD-r²SCAN": [-13.0, -13.0, -15.4, 5.1, -5.1, -2.3], "r²SCAN": [-13.1, -13.1, -15.5, 5.1, -5.1, -2.1]}, "relaxation_volume_Å3": {"HSE06": -29.8, "DD-r²SCAN": -29.5, "r²SCAN": -30.7}, "relaxation_volume_with_the_Fermi_level_at_the_conduction_band_Å3": {"HSE06": -48.7, "DD-r²SCAN": -47.7, "r²SCAN": -48.4}, "slopes_of_the_formation_energy": {"meV_per_%_of_biaxial_strain": {"(0 0 1)": {"HSE06": 127, "DD-r²SCAN": 129, "r²SCAN": 129}, "(0 1 0), (1 0 0)": {"HSE06": 168, "DD-r²SCAN": 173, "r²SCAN": 174}}, "meV_per_%_of_strain_under_uniaxial_stress": {"[1 1 0]": {"HSE06": 87, "DD-r²SCAN": 86, "r²SCAN": 85}, "[1 -1 0]": {"HSE06": 37, "DD-r²SCAN": 40, "r²SCAN": 42}, "[1 0 -1], [0 1 1]": {"HSE06": 30, "DD-r²SCAN": 33, "r²SCAN": 34}, "[0 1 -1], [1 0 1]": {"HSE06": 134, "DD-r²SCAN": 136, "r²SCAN": 137}}}}, {"charge": -2, "net_spin_μB": 0, "structure_in_HSE06": {"point_group_within_0.04_Å": "3m", "in_words": "One O has 3 Ga at 1.99 Å, and lies 0.60 Å from a site of As, which in the perfect crystal has 4 neighbours at a mean 2.46 Å. A site of Ga, which in the perfect crystal has 4 neighbours at a mean 2.46 Å, is empty, with 3 As at 2.17 Å and 1 O at 3.06 Å from its middle. The host's other largest moves are Ga by 0.34 Å, Ga by 0.34 Å and Ga by 0.34 Å.", "nearest_atoms_Å": ["O 0.88 0.88 -0.89", "Ga 1.82 -0.60 -1.82", "Ga -0.60 1.82 -1.82", "Ga 1.82 1.82 0.60", "As -2.15 -2.15 -0.35", "As 0.35 -2.14 2.14", "As -2.14 0.35 2.14"]}, "Bader_charges_and_volumes_in_HSE06": "O -1.30 e and 17.9 Å³", "elastic_dipole_eV": {"HSE06": [-14.1, -14.1, -14.1, -3.0, -3.0, 3.0], "DD-r²SCAN": [-14.4, -14.4, -14.4, -2.8, -2.8, 2.8], "r²SCAN": [-14.1, -14.1, -14.1, -2.8, -2.8, 2.8]}, "relaxation_volume_Å3": {"HSE06": -31.3, "DD-r²SCAN": -30.8, "r²SCAN": -31.1}, "relaxation_volume_with_the_Fermi_level_at_the_conduction_band_Å3": {"HSE06": -69.1, "DD-r²SCAN": -67.1, "r²SCAN": -66.6}, "slopes_of_the_formation_energy": {"meV_per_%_of_biaxial_strain": {"(0 0 1), (0 1 0), (1 0 0)": {"HSE06": 162, "DD-r²SCAN": 165, "r²SCAN": 161}}, "meV_per_%_of_strain_under_uniaxial_stress": {"[1 1 0], [1 0 -1], [0 1 -1]": {"HSE06": 48, "DD-r²SCAN": 52, "r²SCAN": 51}, "[1 -1 0], [0 1 1], [1 0 1]": {"HSE06": 110, "DD-r²SCAN": 110, "r²SCAN": 107}}}}], "levels": [{"transition": "(0/-1)", "above_the_valence_band_eV": {"HSE06": 0.26, "DD-r²SCAN": 0.27, "r²SCAN": 0.12}, "growth_of_its_distance_from_the_valence_band_meV_per_GPa": {"HSE06": -8, "DD-r²SCAN": -9, "r²SCAN": -11}, "growth_of_its_distance_from_the_conduction_band_meV_per_GPa": {"HSE06": 126, "DD-r²SCAN": 123, "r²SCAN": 121}}, {"transition": "(-1/-2)", "above_the_valence_band_eV": {"HSE06": 0.49, "DD-r²SCAN": 0.5, "r²SCAN": 0.33}, "growth_of_its_distance_from_the_valence_band_meV_per_GPa": {"HSE06": -9, "DD-r²SCAN": -8, "r²SCAN": -3}, "growth_of_its_distance_from_the_conduction_band_meV_per_GPa": {"HSE06": 127, "DD-r²SCAN": 121, "r²SCAN": 114}}], "agreement_of_the_methods": "Each of the defect's volumes and slopes has 3 methods. Of the 21 that aren't close to zero, they agree on every sign, and their range is a median 3% of the largest size. They agree on the order of the charges' volumes.", "series_in_HSE06": {"hydrostatic_pressure": {"volume_change_%": [-1.5, 0.0, 1.5], "pressure_GPa": [1.12, 0.0, -1.04], "band_gap_eV": [1.413, 1.285, 1.158], "charge_0": {"change_in_formation_energy_meV": [-205, 0, 180], "mean_distance_from_O_to_its_3_nearest_Ga_Å": [1.984, 1.993, 2.001], "mean_distance_from_an_empty_site_of_Ga_to_its_neighbours_Å": [2.434, 2.483, 2.531]}, "charge_-1": {"change_in_formation_energy_meV": [-215, 0, 189], "mean_distance_from_O_to_its_3_nearest_Ga_Å": [1.984, 1.993, 2.001], "mean_distance_from_an_empty_site_of_Ga_to_its_neighbours_Å": [2.407, 2.452, 2.498]}, "charge_-2": {"change_in_formation_energy_meV": [-226, 0, 201], "mean_distance_from_O_to_its_3_nearest_Ga_Å": [1.985, 1.993, 2.001], "mean_distance_from_an_empty_site_of_Ga_to_its_neighbours_Å": [2.358, 2.392, 2.424]}, "(0/-1)_above_the_valence_band_eV": [0.247, 0.258, 0.267], "(-1/-2)_above_the_valence_band_eV": [0.481, 0.492, 0.504]}, "biaxial_strain_on_(0 0 1)_unless_another_is_named": {"strain_%": [-2.0, -1.0, 0.0, 1.0, 2.0], "stress_GPa": [-2.67, -1.29, 0.0, 1.2, 2.32], "volume_change_per_unit_strain": 1.15, "band_gap_eV": [1.393, 1.343, 1.285, 1.115, 0.947], "rise_of_the_valence_top_beyond_its_mean_slope_meV": [83, 39, 0, 72, 139], "what_spin–orbit_coupling_would_add_to_that_rise_meV": [1, 0, 0, -30, -49], "charge_0": {"change_in_formation_energy_meV": [-376, -168, 0, 127, 218], "mean_distance_from_O_to_its_3_nearest_Ga_Å": [1.98, 1.986, 1.993, 1.999, 2.007], "mean_distance_from_an_empty_site_of_Ga_to_its_neighbours_Å": [2.42, 2.449, 2.483, 2.526, 2.579]}, "charge_-1": {"plane": ["(0 1 0)", "(0 1 0)", null, "(0 0 1)", "(0 0 1)"], "change_in_formation_energy_meV": [-539, -234, 0, 44, 70], "mean_distance_from_O_to_its_3_nearest_Ga_Å": [1.979, 1.986, 1.993, 1.999, 2.006], "mean_distance_from_an_empty_site_of_Ga_to_its_neighbours_Å": [2.362, 2.403, 2.452, 2.48, 2.512]}, "charge_-2": {"change_in_formation_energy_meV": [-550, -256, 0, 6, -6], "mean_distance_from_O_to_its_3_nearest_Ga_Å": [1.98, 1.987, 1.993, 2.0, 2.007], "mean_distance_from_an_empty_site_of_Ga_to_its_neighbours_Å": [2.342, 2.366, 2.392, 2.418, 2.446]}, "(0/-1)_above_the_valence_band_eV": [0.094, 0.192, 0.258, 0.175, 0.11], "(-1/-2)_above_the_valence_band_eV": [0.48, 0.469, 0.492, 0.454, 0.415]}, "uniaxial_stress_along_[1 1 0]_unless_another_is_named": {"strain_%": [-1.0, 0.0, 1.0], "stress_GPa": [-1.25, 0.0, 1.19], "volume_change_per_unit_strain": 0.56, "band_gap_eV": [1.271, 1.285, 1.201], "rise_of_the_valence_top_beyond_its_mean_slope_meV": [60, 0, 34], "what_spin–orbit_coupling_would_add_to_that_rise_meV": [-25, 0, -7], "charge_0": {"direction": ["[1 -1 0]", null, "[1 1 0]"], "change_in_formation_energy_meV": [-140, 0, 10], "mean_distance_from_O_to_its_3_nearest_Ga_Å": [1.988, 1.993, 1.994], "mean_distance_from_an_empty_site_of_Ga_to_its_neighbours_Å": [2.464, 2.483, 2.5]}, "charge_-1": {"direction": ["[0 1 -1]", null, "[1 0 -1]"], "change_in_formation_energy_meV": [-211, 0, -9], "mean_distance_from_O_to_its_3_nearest_Ga_Å": [1.988, 1.993, 1.994], "mean_distance_from_an_empty_site_of_Ga_to_its_neighbours_Å": [2.421, 2.452, 2.468]}, "charge_-2": {"direction": ["[1 -1 0]", null, "[1 1 0]"], "change_in_formation_energy_meV": [-236, 0, -26], "mean_distance_from_O_to_its_3_nearest_Ga_Å": [1.989, 1.993, 1.995], "mean_distance_from_an_empty_site_of_Ga_to_its_neighbours_Å": [2.381, 2.392, 2.406]}, "(0/-1)_above_the_valence_band_eV": [0.187, 0.258, 0.238], "(-1/-2)_above_the_valence_band_eV": [0.467, 0.492, 0.475]}}, "run_times": ["HSE06 relaxation and search for lower states of the perfect supercell, in the DFT code (256 atoms): 126 s on one H200.", "HSE06 relaxation and search for lower states, in the DFT code, 2 runs (255 atoms): 127 to 187 s each on one H200.", "HSE06 relaxations and searches for lower states under strain of the perfect supercell, in the DFT code, 2 runs (256 atoms): 252 to 480 s each on one H100.", "HSE06 relaxations and searches for lower states under strain of the perfect supercell, in the DFT code, 5 runs (256 atoms): 241 to 459 s each on one H200.", "HSE06 relaxations and searches for lower states under strain, in the DFT code, 3 runs (255 atoms): 941 to 1,053 s each on one H200.", "HSE06 relaxation and search for lower states, in the DFT code (255 atoms): 227 s on one H100.", "DD-r²SCAN relaxation and search for lower states of the perfect supercell, in the DFT code (256 atoms): 180 s on one H100.", "DD-r²SCAN relaxation and search for lower states, in the DFT code, 2 runs (255 atoms): 177 to 213 s each on one H100.", "DD-r²SCAN relaxation and search for lower states, in the DFT code (255 atoms): 147 s on one H200.", "r²SCAN relaxation and search for lower states of the perfect supercell, in the DFT code (256 atoms): 332 s on 32 vCPUs (AMD EPYC).", "r²SCAN relaxation and search for lower states, in the DFT code, 3 runs (255 atoms): 335 to 896 s each on 32 vCPUs (AMD EPYC)."]}